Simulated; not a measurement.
{"series": "Adsorption of AlEt3 on Si(111)", "what_changes": "how the surface is ended", "about": "These values are gathered from the members' own records, and the series may have further members that aren't given here. A pair of members is compared in the methods that have both. The methods disagree on it if two put it in opposite orders, each by more than any stated margin, and it's otherwise too close to tell if one is within that margin. Signs are counted likewise. A percentage is null where the mean size is within the margin. Agreement between methods doesn't show that they're right.", "quantities": [{"quantity": "adsorption energy, in eV", "methods_and_checks": ["Plane-wave PAW DFT, with one adsorbate in a periodic slab's cell. A learned potential proposed the poses, r²SCAN+rVV10 relaxed the best, and the other functionals took its lowest structure, which they relaxed again on metals and left as it was elsewhere, so another form may be lower in them. Each value is for the lowest structure found in which the adsorbate stays whole, counted from the clean slab and the free adsorbate, and is negative for binding. A member that reacted in every start, or in effect in its lowest structure, is missing. Reactions weren't searched for and no barrier was calculated, so a member with no remark on a lower product may be only metastable too. Members can also differ in their cell, as each one's coverage shows, and unlike surfaces in their slab's thickness and in how fully they're ended."], "members": [{"member": "Si(111), with one CH₃ on each top Si atom", "note": "0.9 per nm²; no bond to the surface; counted from the monomer, though its vapour can be largely dimers; its class is unchecked against measurements", "r²SCAN+rVV10": -0.6, "rev-vdW-DF2": -0.55, "RPBE-D3": -0.56, "HSE06-D3": -0.62, "ωB97M-V": -0.69}, {"member": "Si(111), with one Cl on each top Si atom", "note": "0.9 per nm²; no bond to the surface; counted from the monomer, though its vapour can be largely dimers; its class is unchecked against measurements", "r²SCAN+rVV10": -0.53, "rev-vdW-DF2": -0.5, "RPBE-D3": -0.47, "HSE06-D3": -0.58, "ωB97M-V": -0.6}, {"member": "Si(111), with one H on each top Si atom", "note": "0.9 per nm²; Al partly bonded to the surface's H at 2.13 Å; counted from the monomer, though its vapour can be largely dimers; its class is unchecked against measurements", "r²SCAN+rVV10": -0.56, "rev-vdW-DF2": -0.59, "RPBE-D3": -0.57, "HSE06-D3": -0.75, "ωB97M-V": -0.67}], "agreement": {"margin": 0.05, "all methods": {"on_each_member's_sign": {"agree": 3, "disagree": 0}, "on_each_pair's_order": {"agree": 0, "disagree": 0, "too_close_to_tell": 3}}, "rev-vdW-DF2 against r²SCAN+rVV10": {"on_each_member's_sign": {"agree": 3, "disagree": 0}, "on_each_pair's_order": {"agree": 0, "disagree": 0, "too_close_to_tell": 3}, "mean_difference": 0.0167, "mean_absolute_difference_as_percent_of_the_mean_size": 6.5, "mean_absolute_difference_in_changes_between_members_as_percent_of_their_mean_size": null}, "RPBE-D3 against r²SCAN+rVV10": {"on_each_member's_sign": {"agree": 3, "disagree": 0}, "on_each_pair's_order": {"agree": 1, "disagree": 0, "too_close_to_tell": 2}, "mean_difference": 0.03, "mean_absolute_difference_as_percent_of_the_mean_size": 6.5, "mean_absolute_difference_in_changes_between_members_as_percent_of_their_mean_size": null}, "HSE06-D3 against r²SCAN+rVV10": {"on_each_member's_sign": {"agree": 3, "disagree": 0}, "on_each_pair's_order": {"agree": 0, "disagree": 0, "too_close_to_tell": 3}, "mean_difference": -0.0867, "mean_absolute_difference_as_percent_of_the_mean_size": 15.4, "mean_absolute_difference_in_changes_between_members_as_percent_of_their_mean_size": null}, "ωB97M-V against r²SCAN+rVV10": {"on_each_member's_sign": {"agree": 3, "disagree": 0}, "on_each_pair's_order": {"agree": 1, "disagree": 0, "too_close_to_tell": 2}, "mean_difference": -0.09, "mean_absolute_difference_as_percent_of_the_mean_size": 16.0, "mean_absolute_difference_in_changes_between_members_as_percent_of_their_mean_size": null}}}]}